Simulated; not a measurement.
{"formula": "Na3LiTcO5", "space_group": "P-1", "property": "effective masses", "method": {"name": "r²SCAN without spin–orbit coupling or phonons, as the bare bands' conductivity masses, averaged over each edge's carriers at 300 K", "program": "The DFT code and BoltzTraP2 26.3.1"}, "notes": ["A carrier's mass is the harmonic mean over directions.", "The distance to the next band is the least at one k-point, among the states within 0.1 eV of the edge.", "The moments are held in their order, which a real crystal may have lost at 300 K. Another order, even of nearly the same energy, can halve or double a heavy mass.", "Values are capped at 50 mₑ. A heavier mass is only rough, and the interpolation's noise can make it far too light.", "The remaining notes are on the crystal's structure and ground state.", "r²SCAN can choose the wrong magnetic order, or give one to a crystal that really has none."], "caution": "Some of these results are doubtful; see the notes after them.", "structure": {"cell": {"a": 5.608, "b": 5.982, "c": 7.349, "alpha": 77.5, "beta": 72.3, "gamma": 72.71}, "sites": [["Na", "2i", 0.0199, 0.2477, 0.4986], ["Na", "2i", 0.1781, 0.0534, 0.106], ["Na", "2i", 0.2029, 0.5487, 0.1099], ["Li", "2i", 0.3926, 0.8542, 0.6661], ["Tc", "2i", 0.4006, 0.3407, 0.7047], ["O", "2i", 0.1537, 0.1544, 0.7813], ["O", "2i", 0.1517, 0.6152, 0.7658], ["O", "2i", 0.3457, 0.9091, 0.4007], ["O", "2i", 0.3474, 0.4475, 0.4139], ["O", "2i", 0.4808, 0.2679, 0.9388]], "relaxed_in": "r²SCAN", "starting_structure": "a guess, made by putting other elements into another crystal's structure, and relaxing or resizing it with learned potentials"}, "values": {"electron_mass_mₑ": 16, "electron_masses_by_direction_mₑ": {"at 3° from b": 6.5, "at 14° from the normal to the bc plane": 30, "normal to the ab plane": "over 50"}, "electron_density_of_states_mass_mₑ": 11, "effective_density_of_conduction_states_at_300_K_per_cm3": 9.5e+20, "distance_to_the_next_conduction_band_of_its_spin_eV": 0.02, "hole_mass_mₑ": 36, "hole_masses_by_direction_mₑ": {"at 3° from [110]": 17, "at 7° from [1−10]": 40, "normal to the ab plane": "over 50"}, "hole_density_of_states_mass_mₑ": 16, "effective_density_of_valence_states_at_300_K_per_cm3": 1.7e+21, "distance_to_the_next_valence_band_of_its_spin_eV": 0.04}, "ground_state": {"method": "r²SCAN", "program": "dft", "energy_above_hull_meV_per_atom": 1, "magnetic_order": "antiferromagnetic"}, "notes_on_the_results": {"notes": ["Electrons: 6.52 mₑ at 3° from b, 29.8 at 14° from the normal to the bc plane and 550 normal to the ab plane, with a harmonic mean of 15.9. Their density-of-states mass, with all bands and valleys, is 11.3 mₑ. At the edge's own wavevector, the next band of its spin lies 0.06 eV higher. Among the states within 0.1 eV of the edge, that vertical distance falls to about 0.02 eV.", "Holes: 17.3 mₑ at 3° from [110], 40.2 at 7° from [1−10] and 2500 normal to the ab plane, with a harmonic mean of 36.0. Their density-of-states mass, with all bands and valleys, is 16.5 mₑ. At the edge's own wavevector, the next band of its spin lies 0.10 eV lower. Among the states within 0.1 eV of the edge, that vertical distance falls to about 0.04 eV.", "The gap of these bands, 0.46 eV, is well under HSE06's, 1.86, but HSE06 can overstate the gaps of such compounds, so either may be the nearer.", "The real crystal may be a metal, without these band edges.", "The magnetic cell is twice as large as the crystal's primitive cell. That folds the bands, so the next band can be the same one, brought from another wavevector.", "The remaining notes are on the crystal's structure and ground state.", "Against the structure on which the magnetic orders were first compared, the lowest one's relaxation shifts atoms by up to 0.09 Å.", "Without a U, the gap in r²SCAN of a compound with moments on an open d shell can be several times too narrow."], "on_the_method": {"known_error": "We have no test on magnets or on bands as narrow as its electrons' and holes', whose masses depend strongly on the functional, and whose real carriers often hop as small polarons."}}, "run_times": {"this_property": ["r²SCAN single point with band energies, 5 runs (40 atoms, 112 k-points, spin-polarised): from 42 s (bands at 2 k-points) to 4.5 min (bands at 320 k-points) on 16 vCPUs (Intel Xeon), summing to 11 min.", "BoltzTraP2, band interpolation and Boltzmann transport (40 atoms, 16 bands, 132 irreducible k-points): 5 s on 4 vCPUs (Intel Xeon).", "Together these used 2.9 vCPU-hours."]}}